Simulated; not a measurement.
{"title": "Diffusion of Mo through RhSi, as an interstitial", "series": ["Guests in RhSi, between the sites", "Mo in silicides, between the sites"], "method": "Plane-wave PAW DFT in our DFT code, in a neutral periodic cell of the ideal crystal, of fixed size, at 0 K, with no zero-point energy or spin–orbit coupling. The learned potential PET-OMat-S 1.0 proposed starting structures, and gives none of the values. r²SCAN relaxed them with quicker settings: a 2×2×2 k-mesh, a smearing of 0.2 eV, coarser grids, larger cores for a host's late metals, and plane waves that fade out around 390 eV. r²SCAN's energies are single points at those structures, on a 6×6×5 mesh (interpolated from a coarser one) with that cutoff at 450 eV and a search for lower electronic and magnetic states, and are extrapolated from a smearing of 0.1 eV to none. PBEsol, RPBE and optB86b-vdW gave single points on the coarse mesh, with spin only where r²SCAN has moments and with those structures stretched to each one's own lattice, and take r²SCAN's correction for the mesh.", "search": "The potential found 32 forms and tried 114 paths between them. r²SCAN then made 26 relaxations, screened the saddles that could matter by single points, and made 18 climbing-image elastic bands, from bent starts. No saddle's vibrations were calculated. The search lets the guest push out a host atom that stays near, but adds no other defect to the ideal crystal. This is diffusion through the perfect lattice, while in a real film grain boundaries are often much faster.", "definitions": "The migration barrier is the highest saddle of the lowest path found on which the guest can travel without end, over the defect's lowest form. The highest saddle over the guest's own element is the solution energy plus the barrier. The guest comes from body-centred cubic Mo. A relaxation volume is by how much the defect would swell the crystal at a fixed shape (which the bulk modulus also assumes), and directions are on the conventional cell's three axes.", "known_errors": "Interstitials' barriers in compounds haven't been checked against measurements. In tests, a final mesh 1.6 times as dense moved 9 barriers by 0.01 eV on average (0.4% of their size, and 0.03 eV at most), and 21 vacancies' formation energies by 0.03 eV on average (1.4% of their size, and 0.13 eV at most). Cells of twice the size moved 14 barriers by 0.09 eV on average (3.0% of their size, and 0.39 eV at most), and 12 vacancies' formation energies by 0.07 eV on average (2.3% of their size, and 0.29 eV at most). VASP in our DFT code's place moved 7 barriers by 0.01 eV on average (0.3% of their size, and 0.02 eV at most), and 4 vacancies' formation energies by 0.01 eV on average (0.3% of their size, and 0.02 eV at most). The search can miss a lower path or form. Of 53 routes that a test searched again, twice as hard and with other potentials, 4 ended with a saddle or a resting form over 0.1 eV lower, and 2 with one that much higher, by up to 23% of the barrier. ", "host": {"name": "RhSi", "structure": "MnP type", "space_group": "Pnma (62)", "r²SCAN lattice constants, Å": [5.545, 3.092, 6.376], "r²SCAN bulk modulus, GPa": 218, "supercell": "96 sites, at least 11.26 Å from their images", "formation energy, eV per atom": {"r²SCAN": -0.85, "PBEsol": -0.88, "RPBE": -0.79, "optB86b-vdW": -0.78}, "r²SCAN mean Bader charges, e": {"Rh": -0.81, "Si": 0.81}, "r²SCAN chemical potentials, in eV from the pure elements'": {"Rh-rich": {"Rh": 0.0, "Si": -1.69}, "Si-rich": {"Rh": -1.69, "Si": 0.0}}}, "values": {"migration barrier, eV": {"r²SCAN": 0.88, "PBEsol": 0.93, "RPBE": 0.86, "optB86b-vdW": 0.9}, "solution energy, eV": {"r²SCAN": 4.25, "PBEsol": 4.28, "RPBE": 3.91, "optB86b-vdW": 4.02}, "highest saddle over the guest's own element, eV": {"r²SCAN": 5.13, "PBEsol": 5.21, "RPBE": 4.77, "optB86b-vdW": 4.93}, "directions": "That barrier is for travel along [0 1 0] or any equivalent.", "migration barrier in all three dimensions, eV": {"r²SCAN": 1.38, "PBEsol": 1.55, "RPBE": 1.37, "optB86b-vdW": 1.44}, "with the guest never resting on a host atom's site": {"lowest such form over the lowest of all, eV": {"r²SCAN": 0.49, "PBEsol": 0.64, "RPBE": 0.39, "optB86b-vdW": 0.39}, "migration barrier from that form, eV": {"r²SCAN": 1.13, "PBEsol": 1.1, "RPBE": 1.1, "optB86b-vdW": 1.14}}, "agreement": "r²SCAN, PBEsol, RPBE and optB86b-vdW put the migration barrier from 0.86 to 0.93 eV, a spread of 8% of r²SCAN's value."}, "rates": {"about": "Each is log₁₀ of a rate in s⁻¹, as ν exp(−E/kT) with that functional's energy. ν is 2.2 THz, the frequency in a sine-shaped well of the limiting hop's r²SCAN height, length and mass. That leaves out the entropy and the number of equivalent hops, which can add two or more decades, and an error of 0.1 eV is 0.75 decades at 400 °C.", "one interstitial's passages over the highest saddle": {"100 °C": {"r²SCAN": 0.4, "PBEsol": -0.2, "RPBE": 0.8, "optB86b-vdW": 0.1}, "400 °C": {"r²SCAN": 5.7, "PBEsol": 5.4, "RPBE": 5.9, "optB86b-vdW": 5.6}, "800 °C": {"r²SCAN": 8.2, "PBEsol": 8.0, "RPBE": 8.3, "optB86b-vdW": 8.1}}}, "the lowest form, in r²SCAN": {"form": "The guest is on a site of Rh, 0.05 Å from its centre. An atom of Rh (2.6 Å from the guest) lies off the sites, 2.2 Å from an atom of Si.", "guest's nearest atoms' distances, Å": {"Si": [2.46, 2.46, 2.48, 2.5, 2.69, 2.69], "Rh": [2.61, 2.83, 2.89, 3.14, 3.14, 3.15, 3.15]}, "guest's Bader charge, e": 0.5, "guest's Bader volume, Å³": 14.4, "guest's moment, μB": 0.68, "relaxation volume, Å³": 23.1, "atoms around the guest (x y z from it, Å)": "Si 1.06 -1.53 -1.60; Si 1.07 1.53 -1.60; Si 1.78 0.00 1.73; Si -0.95 0.00 -2.32; Rh -1.74 0.00 1.95; Si -1.72 1.89 0.82; Si -1.72 -1.89 0.82; Rh -2.75 0.00 -0.66; Rh 2.82 0.00 -0.62; Rh 0.03 3.13 -0.06; Rh 0.03 -3.14 -0.06; Rh 0.08 1.81 2.58; Rh 0.08 -1.81 2.58"}, "the highest saddle, in r²SCAN": {"on a hop in which": "the guest moves 1.76 Å and an atom of Si moves 1.67 Å", "guest's nearest atoms' distances, Å": {"Si": [2.34, 2.38, 2.62, 2.69], "Rh": [2.47, 2.47, 2.74, 2.79]}, "guest's Bader charge, e": 0.42, "guest's Bader volume, Å³": 14.3, "guest's moment, μB": 0.0, "relaxation volume, Å³": 21.7, "atoms around the guest (x y z from it, Å)": "Si -2.13 0.95 -0.21; Si 0.40 -0.49 2.30; Rh 1.97 -0.69 -1.33; Rh -0.90 -0.67 -2.20; Si 0.13 2.58 0.48; Si -1.88 -1.91 -0.26; Rh 1.93 1.17 1.55; Rh -0.93 1.38 2.25; Si 0.86 0.94 -2.80; Rh -0.87 2.39 -1.76; Rh -0.94 -2.27 1.95; Rh 1.82 -2.17 1.45; Rh 1.88 2.41 -1.16"}, "path": {"about": "Energies here are r²SCAN's with the quicker settings, over form A, which is the lowest with the final ones. These hops can be repeated without end, and each round advances the guest by 3.09 Å along [0 1 0] on average.", "forms": {"A": {"energy, eV": 0.0, "form": "The guest is on a site of Rh, 0.05 Å from its centre. An atom of Rh (2.6 Å from the guest) lies off the sites, 2.2 Å from an atom of Si."}, "B": {"energy, eV": 0.52, "form": "The guest lies off the sites, 1.93 Å from the nearest."}, "C": {"energy, eV": 0.84, "form": "The guest is on a site of Si, 0.51 Å from its centre. An atom of Si (2.4 Å from the guest) lies off the sites, 2.28 Å from an atom of Rh."}}, "hops": [{"from": "B", "to": "C", "in which": "the guest moves 1.76 Å and an atom of Si moves 1.67 Å", "top, eV": 0.9}, {"from": "C", "to": "B", "in which": "the guest moves 1.76 Å and an atom of Si moves 1.67 Å", "top, eV": 0.9}]}, "run_times": ["r²SCAN relaxation of the perfect supercell, in our DFT code (96 atoms): 36 s on 16 vCPUs (AMD EPYC).", "r²SCAN single points at the full cutoff, on the fine mesh with a search for lower electronic states, and on the coarse mesh, in our DFT code, 9 runs (96 to 97 atoms): 22 to 65 s each on one H100.", "single points in PBEsol, RPBE, optB86b-vdW, in our DFT code, 2 runs (96 to 97 atoms): 8 to 69 s each on one H100.", "relaxations of a reference crystal or molecule in each functional, in our DFT code, 8 runs (1 to 8 atoms): 5 to 69 s each on 8 vCPUs (AMD EPYC).", "a search for forms and paths with the learned potential PET-OMat-S 1.0, which only proposes structures, 2 runs (97 atoms): 1,039 to 1,348 s each on 8 vCPUs (AMD EPYC).", "a stretch of the search for the lowest path, which is many r²SCAN relaxations and elastic bands, in our DFT code (97 atoms): 753 s on one H100."]}